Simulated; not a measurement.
{"formula": "CaZr2H7", "space_group": "I4mm", "property": "Bader charges", "method": {"name": "r²SCAN, with Bader's analysis of the density", "program": "our DFT code", "known_error": "In our tests on over 100 crystals, our DFT code's and VASP's mean charges of an element differed by 0.01 e in the median, and by about 0.3 e at most, in perchlorates, where our DFT code's match a calculation with all the electrons."}, "notes": ["Sites are numbered by element in the order of the structure's list, and are given only where an element's atoms differ by 0.05 e or more.", "A Bader charge is not an oxidation state: in a salt it's usually smaller, and in an alloy it also counts how the atoms share the space.", "Our own script averages the atoms' charges, and gives any maximum of the density on a bond between two like atoms of a non-metal or metalloid to those atoms.", "Electrons between the atoms, as in an electride, count as an atom's unless the density has a maximum there."], "values": {"mean_charges_e": {"Ca": 1.45, "Zr": 1.76, "H": -0.71}, "charges_of_unlike_sites_e": {"Zr1": 1.69, "Zr2": 1.82, "H1": -0.6, "H2": -0.66, "H3": -0.81, "H4": -0.71}, "mean_basin_volumes_Å3": {"Ca": 12.1, "Zr": 13.9, "H": 7.3}}, "structure": {"cell": {"a": 3.437, "c": 15.404}, "sites": [["Ca", "2a", 0, 0, 0], ["Zr", "2a", 0, 0, 0.3246], ["Zr", "2a", 0, 0, 0.6659], ["H", "2a", 0, 0, 0.5279], ["H", "4b", 0, 0.5, 0.1023], ["H", "4b", 0, 0.5, 0.2474], ["H", "4b", 0, 0.5, 0.3997]], "relaxed_in": "r²SCAN", "starting_structure": "a guess, made by putting other elements into another crystal's structure, and relaxing or resizing it with learned potentials"}, "ground_state": {"method": "r²SCAN", "program": "our DFT code", "energy_above_hull_meV_per_atom": 0, "magnetic_order": "none"}, "run_times": {"this_property": ["Our DFT code, r²SCAN single point with Bader charges (10 atoms, 1,125 k-points): 25 s on 4 vCPUs (Intel Xeon)."]}}